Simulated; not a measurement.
{"formula": "Rb5Zr2F13", "space_group": "C2/m", "property": "orbital make-up of the electronic states", "method": {"name": "r²SCAN, with Löwdin's projections of the states", "program": "our DFT code", "known_error": "In our tests on 61 crystals, our DFT code and VASP agreed within 0.05 eV on a centre and 1 point on a share nine times in ten, but another choice of orbitals often changes a share by 10 to 60% of itself, and typically moves a centre by 0.1 eV, or by 0.3 for an early metal's d and 0.7 for a metal's p."}, "notes": ["Our DFT code projects the states on free atoms' orbitals, made orthogonal by Löwdin's method, and our own script averages over energy, so counts and shares are approximate.", "A shell's centre is the mean energy of the middle 80% of its filled states, over all its element's atoms, and its marks are the means around their 10% and 90% points. Its count includes its share of the bonds, so a formally empty shell has one too.", "What a shell has below the lowest energy that is counted, as in the 2s bands of N, O and F, is left out, so its count can be short.", "Energies are from the valence-band top, and states are counted down to −12 eV, or −17 for Rb 4p. A shell may have gaps between its marks, so its centre is a mean and needn't be a level. Weight in a distant band can pull a mark far out, and the centre too.", "The shares of the highest filled and the lowest empty state are means over any states that are degenerate with them. Those within 0.3 eV can differ, since a flatter band nearby can outweigh that state.", "The rest of the states lies in shells that aren't named, such as most elements' outer s, or in no orbital, as between the atoms. At the lowest empty state it is so large that the named shells are a poor description. Most metals' empty p shells aren't projected on, so their neighbours' counts and shares take in part of that weight.", "These states are calculated without spin–orbit coupling, which would split Rb 4p.", "The remaining notes are on the crystal's structure and ground state.", "The gap of a halide in r²SCAN is typically 25 to 35% too narrow, by our tests."], "values": {"filled_shells": {"Rb 4p": {"electrons_per_atom": 6.0, "centre_eV": -6.79, "lower_mark_eV": -7.0, "upper_mark_eV": -6.4}, "Zr 4d": {"electrons_per_atom": 1.5, "centre_eV": -2.38, "lower_mark_eV": -2.8, "upper_mark_eV": -2.0}, "F 2p": {"electrons_per_atom": 5.7, "centre_eV": -1.25, "lower_mark_eV": -2.5, "upper_mark_eV": -0.2}}, "shares_within_0.3_eV_of_the_valence_band_top_percent": {"F 2p": 99, "the rest": 1}, "shares_within_0.3_eV_of_the_conduction_band_bottom_percent": {"Zr 4d": 80, "F 2p": 13, "the rest": 7}, "shares_of_the_highest_filled_state_percent": {"F 2p": 99, "the rest": 1}, "shares_of_the_lowest_empty_state_percent": {"Zr 4d": 51, "F 2p": 8, "the rest": 41}}, "structure": {"cell": {"a": 12.983, "b": 6.389, "c": 9.23, "beta": 97.83}, "sites": [["Rb", "2a", 0, 0, 0], ["Rb", "4i", 0.1529, 0, 0.4284], ["Rb", "4i", 0.2784, 0, 0.8403], ["Zr", "4i", 0.4271, 0, 0.2679], ["F", "2d", 0, 0.5, 0.5], ["F", "8j", 0.0465, 0.2922, 0.2559], ["F", "8j", 0.1309, 0.3053, 0.903], ["F", "8j", 0.1675, 0.2943, 0.6399]], "relaxed_in": "r²SCAN", "starting_structure": "a guess, made by putting other elements into another crystal's structure, and relaxing or resizing it with learned potentials"}, "ground_state": {"method": "r²SCAN", "program": "our DFT code", "energy_above_hull_meV_per_atom": 0, "magnetic_order": "none"}, "notes_on_the_results": {"notes": ["The highest energy at which Rb 4p holds most of the states is −6.57 eV, and the next band begins 3.65 eV above that."]}, "run_times": {"this_property": ["Our DFT code, r²SCAN single point with density of states (20 atoms, 75 k-points, 600-point k-mesh for the density of states): 60 s on 16 vCPUs (Intel Xeon)."]}}